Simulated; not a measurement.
{"material": "Pbca PdSe₂(001) on I4₁/amd BaCu₂O₂(001)", "family": "junctions of semiconductors and insulators", "design": {"substrate": "BaCu2O2", "film": "PdSe2", "fit": 1}, "method": "One abrupt interface between two stoichiometric slabs in vacuum, at 0 K, with the film strained to the substrate. Indices are on the axes of each space group's standard setting. Each crystal was relaxed beforehand in r²SCAN+rVV10 in VASP. The learned potential PET-MAD ranked its faces and endings, and with D3 chose the arrangement, and but for magnetic metals and some other magnets set the film's thinning and inner displacements and each slab's far face, which DFT holds as they are. r²SCAN+rVV10 in our DFT code (PAW, 480 eV, dipole correction) relaxed up to 6 Å on each side of the interface, and the same atoms of each slab alone, for up to three pairs of endings. The values are those of the pair with the highest work of separation less the cost of its two cuts, which is the potential's less what the bare slabs gain in DFT. Band edges are those of the unstrained bulk crystals in HSE06, plus any spin–orbit shift, lined up by the atoms' potentials in each slab's middle, and followed to the interface along any field there. The spin–orbit shifts of PdSe₂ are HSE06's own, on that build. They're how far the whole zone's edges move, against the mean potential, when the coupling is turned on. The spin–orbit shifts of BaCu₂O₂ are from r²SCAN in VASP.", "check_against_measurements": {"summary": "The valence offsets were compared with published measurements on 103 pairs, whatever face was measured, and the conduction offsets on 40, many of them derived from measured gaps. They were 0.91 and 0.93 eV off (root mean square). Half of the valence offsets were within 0.38 eV, but 19 missed by over 1 eV, and the worst by 3.9 eV. Sorted afterwards, those with a face that is said to be made neutral by a partly filled plane, or with a warning of a field, did no better than predicting no change, and those with a gap of over 6 eV were about 1.2 eV off. The work and the dipole are unchecked. About a fifth of the library was added after this comparison: most of its magnets, ordered alloys and semimetals, every crystal of over 24 atoms, and those with Pr, Nd or a noble gas.", "properties": {"valence offset": {"bar": "missed, with a mean error in a change of 0.92 eV, against a bar of 0.35 and 1.76 for predicting no change", "least_change_taken_as_resolved": "0.95 eV"}, "conduction offset": {"bar": "missed, with a mean error in a change of 0.70 eV, against a bar of 0.35 and 1.42 for predicting no change", "least_change_taken_as_resolved": "0.95 eV"}}}, "known_limit": "Our DFT code often warns that a k-mesh, which is shifted off Γ, lacks the crystal's symmetry. For 107 bulk crystals with that warning, the HSE06 gaps were within 0.1 eV of VASP's. Its effect on the slabs is untested.", "warnings": ["Nothing tests how far the two crystals would react in time, or whether this interface could be grown. Other faces, endings or oxygen contents can give very different values."], "caution": "Some of these results are doubtful; see the notes after them.", "substrate": {"formula": "BaCu2O2", "space_group": "I4_1/amd", "lattice_lengths_A": [5.693, 5.693, 10.027], "face": "(001)", "cells_in_the_ending": 1, "outer_planes_before_relaxing": "Cu, BaO₂ at 1.3 Å, Cu₂ at 2.5 Å (the cut goes through a plane of Cu₂, and leaves it partly filled, with Cu)", "on_the_relaxed_bare_face": "each element's outermost atom lies at a depth of 0.0 Å for Ba, 0.0 Å for O and 0.0 Å for Cu", "hse06_gap_eV": 2.58, "r2scan_rvv10_gap_without_spin_orbit_coupling_eV": 1.58, "spin_orbit_coupling_included": true, "bare_ionisation_energy_eV": 4.19, "bare_electron_affinity_eV": 1.6}, "film": {"formula": "PdSe2", "space_group": "Pbca", "lattice_lengths_A": [5.777, 5.901, 7.745], "face": "(001)", "cells_in_the_ending": 1, "outer_planes_before_relaxing": "Se₂, Pd₂ at 0.7 Å, Se₂ at 1.4 Å", "on_the_relaxed_bare_face": "each element's outermost atom lies at a depth of 0.0 Å for Se and 0.8 Å for Pd", "note": "The lattice lengths are the unstrained crystal's, and the bare levels the strained film's.", "hse06_gap_eV": 0.6, "r2scan_rvv10_gap_without_spin_orbit_coupling_eV": 0.07, "spin_orbit_coupling_included": true, "bare_ionisation_energy_eV": 4.96, "bare_electron_affinity_eV": 4.36}, "fit": "1 cell of PdSe₂(001) on 1 of BaCu₂O₂(001), with [010] along [100], in 32.4 Å² and 76 atoms; the film is strained by −1.5% and −3.5% in the plane and +4.7% along its normal", "values": {"valence_offset_eV": 0.61, "conduction_offset_eV": -1.37, "work_of_separation_J_per_m2": 0.88, "shortest_distance_across_A": 2.39, "interface_dipole_eV": 1.38, "alignment": "straddling (type I), with the lower conduction edge in PdSe₂ and the higher valence edge in PdSe₂"}, "standard_errors": {}, "definitions": {"valence_offset_eV": "The film's valence edge less the substrate's.", "conduction_offset_eV": "The film's conduction edge less the substrate's.", "work_of_separation_J_per_m2": "The energy to part the interface into two relaxed slabs, with the film still strained.", "shortest_distance_across_A": "The shortest distance between an atom of the substrate and one of the film.", "interface_dipole_eV": "How far joining raises the film's levels against the substrate's, from where a common vacuum level puts them."}, "search": ["the learned potential PET-MAD, with D3's dispersion, relaxed 30 placings, and has a work of separation of 0.96 J/m² for this one", "BaCu₂O₂ ends, before relaxing and in one cell of its face, in Cu, BaO₂ at 1.3 Å, Cu₂ at 2.5 Å (the cut goes through a plane of Cu₂, and leaves it partly filled, with Cu)", "PdSe₂ ends, before relaxing and in one cell of its face, in Se₂, Pd₂ at 0.7 Å, Se₂ at 1.4 Å"], "other_endings": [], "bonding": "shortest distance across 2.39 Å (Se–Cu, the film's atom first); contacts within 1.17 times their covalent radii and 0.7 Å of both atoms' shortest: Se–Cu 6.2 per nm² at 2.39–2.68 Å, Pd–Cu 3.1 per nm² at 2.74 Å, Se–Ba 6.2 per nm² at 3.32–3.87 Å, Pd–Ba 3.1 per nm² at 3.48 Å", "structure": {"cell_A": [[5.693, 0.0, 0.0], [0.0, 5.693, 0.0], [0.0, 0.0, 56.0]], "symbols": "Cu O Ba O Cu Cu O Ba O Cu Cu O Ba O Cu Cu O Ba O Cu Cu O Ba O Cu Cu O Ba O Cu Cu O Ba O Cu Cu O Ba O Cu Se Se Pd Pd Se Se Se Se Pd Pd Se Se Se Se Pd Pd Se Se Se Se Pd Pd Se Se Se Se Pd Pd Se Se Se Se Pd Pd Se Se", "substrate_atoms": 40, "positions_from_the_learned_potential_A": [[5.68, 1.82, 7.12], [5.66, 0.02, 7.09], [2.85, 5.62, 7.05], [2.84, 2.89, 7.47], [4.2, 2.9, 8.67], [1.48, 2.89, 8.66], [5.69, 2.95, 9.73], [5.69, 0.01, 9.69], [2.84, 0.01, 9.77], [2.84, 4.25, 10.91], [2.85, 1.44, 10.93], [2.85, 2.85, 12.13], [0.0, 2.85, 12.23], [5.69, 5.69, 12.33], [1.42, 0.0, 13.48], [4.27, 0.0, 13.48], [2.85, 0.0, 14.63], [2.85, 2.85, 14.74], [5.69, 2.85, 14.84], [0.0, 1.42, 15.99], [0.0, 4.27, 15.99], [0.0, 0.0, 17.14], [2.85, 0.0, 17.24], [2.85, 2.85, 17.35], [4.27, 2.85, 18.5], [1.42, 2.85, 18.5], [0.0, 2.85, 19.65], [0.0, 0.0, 19.75], [2.85, 5.69, 19.85], [2.84, 4.28, 21.04], [2.84, 1.41, 21.04], [2.85, 2.85, 22.17], [5.68, 2.81, 22.31], [0.0, 5.66, 22.28], [1.45, 5.68, 23.39], [4.26, 0.0, 23.39], [2.86, 0.12, 24.51], [2.81, 2.82, 24.92], [0.37, 3.26, 24.66], [5.46, 4.57, 25.72], [3.92, 2.43, 48.95], [1.07, 4.06, 48.95], [4.57, 4.65, 48.12], [1.72, 1.85, 48.12], [5.2, 1.21, 47.39], [2.36, 5.29, 47.39], [5.15, 4.07, 44.98], [2.3, 2.45, 44.98], [4.51, 1.83, 44.21], [1.66, 4.68, 44.21], [3.86, 5.29, 43.42], [1.02, 1.22, 43.42], [3.87, 2.44, 40.94], [1.03, 4.06, 40.94], [4.52, 4.68, 40.15], [1.67, 1.83, 40.15], [5.16, 1.23, 39.36], [2.31, 5.3, 39.37], [5.15, 4.08, 36.89], [2.3, 2.45, 36.89], [4.51, 1.83, 36.1], [1.66, 4.68, 36.1], [3.86, 5.29, 35.31], [1.02, 1.22, 35.31], [3.87, 2.44, 32.83], [1.03, 4.06, 32.83], [4.52, 4.68, 32.04], [1.67, 1.83, 32.04], [5.16, 1.22, 31.26], [2.31, 5.29, 31.27], [5.21, 4.1, 28.9], [2.33, 2.46, 28.84], [4.55, 1.88, 28.1], [1.7, 4.67, 28.0], [3.94, 5.36, 27.27], [1.03, 1.21, 27.26]], "relaxed_positions_A": [[5.68, 1.82, 7.12], [5.66, 0.02, 7.09], [2.85, 5.62, 7.05], [2.84, 2.89, 7.47], [4.2, 2.9, 8.67], [1.48, 2.89, 8.66], [5.69, 2.95, 9.73], [5.69, 0.01, 9.69], [2.84, 0.01, 9.77], [2.84, 4.25, 10.91], [2.85, 1.44, 10.93], [2.85, 2.85, 12.13], [0.0, 2.85, 12.23], [5.69, 5.69, 12.33], [1.42, 0.0, 13.48], [4.27, 0.0, 13.48], [2.85, 0.0, 14.63], [2.85, 2.85, 14.74], [5.69, 2.85, 14.84], [0.0, 1.42, 15.99], [0.0, 4.27, 15.99], [0.0, 0.0, 17.14], [2.85, 0.0, 17.24], [2.85, 2.85, 17.35], [4.27, 2.85, 18.5], [1.42, 2.85, 18.5], [0.0, 2.85, 19.65], [0.0, 0.0, 19.75], [2.85, 5.69, 19.85], [2.88, 4.28, 21.04], [2.88, 1.42, 21.03], [2.91, 2.85, 22.18], [5.77, 2.82, 22.28], [0.08, 5.69, 22.31], [1.49, 5.7, 23.46], [4.35, 0.01, 23.43], [2.92, 0.11, 24.53], [2.96, 2.82, 24.89], [-0.08, 3.2, 24.7], [5.81, 4.86, 25.44], [3.87, 2.41, 48.67], [1.03, 4.04, 48.67], [4.53, 4.63, 47.84], [1.68, 1.83, 47.84], [5.16, 1.19, 47.11], [2.31, 5.27, 47.11], [5.11, 4.05, 44.7], [2.26, 2.42, 44.7], [4.47, 1.81, 43.93], [1.62, 4.66, 43.93], [3.82, 5.27, 43.14], [0.98, 1.19, 43.14], [3.83, 2.41, 40.66], [0.99, 4.04, 40.66], [4.47, 4.66, 39.87], [1.62, 1.81, 39.87], [5.12, 1.21, 39.08], [2.26, 5.27, 39.09], [5.11, 4.06, 36.61], [2.26, 2.43, 36.61], [4.47, 1.81, 35.82], [1.62, 4.66, 35.82], [3.82, 5.27, 35.03], [0.98, 1.19, 35.03], [3.83, 2.41, 32.55], [0.99, 4.04, 32.55], [4.47, 4.66, 31.76], [1.62, 1.81, 31.76], [5.12, 1.19, 30.99], [2.27, 5.27, 30.99], [5.02, 3.95, 28.67], [2.16, 2.35, 28.65], [4.36, 1.72, 27.88], [1.49, 4.58, 27.8], [3.72, 5.21, 27.07], [0.74, 1.04, 26.79]], "largest_force_eV_per_A": 0.068}, "notes_on_the_results": {"warnings": ["BaCu₂O₂'s bare levels, and so the dipole, are those of its partly filled plane, and may be far from a real surface's. So may the line-up, where the crystals hardly bond.", "Alone, the slab of BaCu₂O₂ has rearranged, moving an atom of Cu by 1.2 Å. Its bare levels are that slab's, and the work is measured against it.", "The comparison with measurements had no search of the whole zone, and took every spin–orbit shift from r²SCAN, so it doesn't test how the edges of PdSe₂ are found here."]}, "run_times": ["structure search with the learned potential PET-MAD and D3 (76 atoms): 194 s on 16 vCPUs (AMD EPYC).", "r²SCAN+rVV10 potentials and edges of a bulk crystal in our DFT code, 2 runs (10 to 12 atoms): 6 to 7 s each on 16 vCPUs (AMD EPYC).", "HSE06 band edges of a bulk crystal in our DFT code, 2 runs (10 to 12 atoms): 7 to 19 s each on 16 vCPUs (AMD EPYC).", "r²SCAN+rVV10 relaxation of a slab in our DFT code, 3 runs (36 to 76 atoms): 89 to 1,006 s each on 16 vCPUs (AMD EPYC, Intel Xeon).", "r²SCAN+rVV10 single point of a slab in our DFT code, 3 runs (36 to 76 atoms): 20 to 161 s each on 16 vCPUs (AMD EPYC).", "HSE06 band edges of BaCu₂O₂, at listed points and over the zone, in our DFT code (10 atoms): 18 s on 16 vCPUs (AMD EPYC).", "HSE06 band edges of PdSe₂, at listed points and over the zone, in our DFT code (12 atoms): 21 s on 16 vCPUs (AMD EPYC).", "HSE06 band edges of PdSe₂ over the zone, without and with spin–orbit coupling, each started from r²SCAN, in our DFT code (12 atoms): 339 s on 16 vCPUs (Intel Xeon)."]}